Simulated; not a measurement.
{"formula": "La6Al2SiSe14", "space_group": "P3", "property": "effective masses", "method": {"name": "r²SCAN+rVV10 without spin–orbit coupling or phonons, as the bare bands' conductivity masses, averaged over each edge's carriers at 300 K", "program": "The DFT code and BoltzTraP2 26.3.1", "known_error": "In our tests against HSE06 with spin–orbit coupling, r²SCAN's mean masses were 8% off for the electrons of 12 semiconductors and 13% off for the holes of nine, which were mostly too light."}, "notes": ["A carrier's mass is the harmonic mean over directions.", "The distance to the next band is the least at one k-point, among the states within 0.1 eV of the edge.", "Coordinates of k are in the reciprocal axes of the conventional cell.", "The remaining notes are on the crystal's structure and ground state.", "The gap in r²SCAN+rVV10 is typically 20 to 30% too narrow, by our tests."], "structure": {"cell": {"a": 10.645, "c": 6.149}, "sites": [["La", "3d", 0.1064, 0.2995, 0], ["La", "3d", 0.4659, 0.4363, 0.5136], ["Al", "1a", 0, 0, 0.5901], ["Al", "1b", "1/3", "2/3", 0.7364], ["Si", "1c", "2/3", "1/3", 0.094], ["Se", "1a", 0, 0, 0.2113], ["Se", "1c", "2/3", "1/3", 0.7288], ["Se", "3d", 0.0982, 0.5758, 0.9699], ["Se", "3d", 0.1818, 0.4287, 0.5038], ["Se", "3d", 0.2383, 0.1473, 0.7328], ["Se", "3d", 0.4403, 0.189, 0.234]], "relaxed_in": "r²SCAN+rVV10", "starting_structure": "a guess, made by putting other elements into another crystal's structure, and relaxing or resizing it with learned potentials"}, "values": {"electron_mass_mₑ": 0.88, "electron_masses_by_direction_mₑ": {"in the ab plane": 0.87, "along c": 0.9}, "electron_density_of_states_mass_mₑ": 1.3, "effective_density_of_conduction_states_at_300_K_per_cm3": 3.6e+19, "conduction_bottom_at": "near k = (0.67, −0.33, 0.05)", "distance_to_the_next_conduction_band_eV": 0.33, "hole_mass_mₑ": 0.75, "hole_masses_by_direction_mₑ": {"in the ab plane": 1.6, "along c": 0.36}, "hole_density_of_states_mass_mₑ": 0.87, "effective_density_of_valence_states_at_300_K_per_cm3": 2e+19, "valence_top_at": "Γ", "distance_to_the_next_valence_band_eV": 0.04}, "ground_state": {"method": "r²SCAN+rVV10", "program": "dft", "energy_above_hull_meV_per_atom": 0, "magnetic_order": "none"}, "run_times": {"this_property": ["r²SCAN+rVV10 single point with band energies, 6 runs (23 atoms, 18 k-points): from 16 s (bands at 22 k-points) to 3.8 min (bands at 320 k-points) on 16 vCPUs (AMD EPYC), summing to 12 min.", "r²SCAN+rVV10 single point with band energies (23 atoms, 18 k-points, bands at 1 k-point): 23 s on 4 vCPUs (AMD EPYC).", "BoltzTraP2, band interpolation and Boltzmann transport (23 atoms, 6 bands, 410 irreducible k-points): 13 s on 4 vCPUs (AMD EPYC).", "Together these used 3.1 vCPU-hours."]}}